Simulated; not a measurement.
{"formula": "ZrFeC", "space_group": "P-62m", "property": "magnetic ground state among collinear orders", "method": {"name": "r²SCAN", "program": "dft", "known_error": "On metals of V to Ni other than oxides and halides in our tests, it told rightly whether a magnet has a net moment or is an antiferromagnet in 82 of 96, made strong magnets' net moments 14% too large on average, and gave moments to 13 of 22 that have no magnetic order. Its competing phases and elements may have used any of our builds. Put on one zero, their energies agreed within 0.13 meV per atom in nine of ten, but about one magnetic run in fifty ended in another state."}, "notes": ["The moments are spins alone, and a site's is that within a sphere whose radius is about 0.4 of its atom's shortest bond.", "Plain r²SCAN's moments in the antiferromagnetic metals that we tested were about right where the measured ones are large, but 1 to 2 μB too high where those are about 2 μB or less. Plain r²SCAN also gives moments, small or large, to many metals that have no magnetic order."], "caution": "Some of these results are doubtful; see the notes after them.", "structure": {"cell": {"a": 6.116, "c": 3.21}, "sites": [["Zr", "3f", 0.408, 0, 0], ["Fe", "3g", 0.7638, 0, 0.5], ["C", "1a", 0, 0, 0], ["C", "2d", "1/3", "2/3", 0.5]], "relaxed_in": "r²SCAN", "starting_structure": "a guess, made by putting other elements into a known structure and scaling its cell"}, "values": {"magnetic_order": "antiferromagnetic", "kind_of_order_is_decided_in_this_method": false, "net_moment_μB_per_formula_unit": 0.0, "site_moments_μB": {"Zr": [0.04, -0.04], "Fe": [1.71, -1.71, 1.68, -1.68]}, "list_of_orders": [{"order": "the ground state's order (spins opposed in 2/3 of the Fe–Fe pairs at 2.47 Å, none at 3.20 Å, 2/3 at 4.11 Å and 2/3 at 6.06 Å)", "energy_meV_per_magnetic_atom": -135}, {"order": "spins opposed in 2/3 of the Fe–Fe pairs at 2.47 Å, none at 3.20 Å, 2/3 at 4.11 Å and none at 6.06 Å", "energy_meV_per_magnetic_atom": -131}, {"order": "spins opposed in 2/3 of the Fe–Fe pairs at 2.47 Å, none at 3.20 Å, 1/3 at 4.11 Å and 2/3 at 6.06 Å", "energy_meV_per_magnetic_atom": -127}, {"order": "spins opposed in 2/3 of the Fe–Fe pairs at 2.47 Å, all at 3.20 Å, 2/3 at 4.11 Å and none at 6.06 Å (1.2 μB on Fe)", "energy_meV_per_magnetic_atom": -9.0}, {"order": "parallel spins (0.7 μB on Fe)", "energy_meV_per_magnetic_atom": 0}]}, "ground_state": {"method": "r²SCAN", "program": "dft", "energy_above_hull_meV_per_atom": 423}, "notes_on_the_results": {"notes": ["By their coarse meshes of k-points, the list's energies can be several meV off.", "The magnetic order is undecided, since the lowest states are too close to rank with confidence. One of them has a net moment of 0.4 μB per formula unit, and the values are for another. Spins are opposed in 2/3 of the Fe–Fe pairs at 2.50 Å and in none at 3.21 Å. The spins form alternating (100) layers, 1.2 to 2.8 Å apart.", "This is the lowest state found from 16 collinear starts. The list's distances and energies, per Fe, are from rougher runs with fewer k-points, on the structure relaxed from parallel spins. With the two compared states relaxed and with the full k-points, this state lies 147 meV per Fe below parallel spins. The list leaves out further states, from −6.6 up.", "In its magnetic order, a distortion strains the crystal by up to 0.3% and shifts atoms by up to 0.02 Å, which is averaged out in the structure that is given."]}}